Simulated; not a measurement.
{"formula": "Fr3WH7", "space_group": "Fmm2", "property": "relaxed structure and formation energy", "method": {"name": "r²SCAN", "program": "dft", "known_error": "On compounds other than oxides and halides in our tests, it missed measured formation enthalpies by 0.06 eV per atom and volumes by 1.6% on average."}, "notes": ["A learned potential took the relaxation's first steps, and DFT finished it. No distortion of lower symmetry was looked for, except any that an order of spins or orbitals brings, so the crystal may be unstable against one.", "The values with spin–orbit coupling rest on a further run, with no atom moved and the spins started along c. All the others leave it out.", "The hull is built from a list of measured and predicted phases of these elements, in the same method. Most of those were relaxed by a learned potential and then loosely by DFT, which in a few left the potential's cell as it was.", "The formation energy leaves out zero-point energy, which matters with so much hydrogen.", "A label such as Fr1 counts that element's sites, in the structure's order.", "The formation energy is relative to bcc Fr (a calculated form, as the solid has never been made), bcc W and H₂ molecules.", "Our list of phases has no other structure of this formula, so none was compared.", "Nearly all the compounds of Fr from which the hull is built are copies of like elements' compounds, so a missing competing phase is likelier than usual.", "Francium has no stable isotope, so this crystal is radioactive.", "Its gap is called direct or indirect in the zone of the magnetic cell, which is twice as large as the crystal's primitive cell and folds its bands.", "The magnetic orders were compared without spin–orbit coupling, which is strong on W, and can change which is lowest.", "r²SCAN can choose the wrong magnetic order, or give one to a crystal that really has none."], "caution": "Some of these results are doubtful; see the notes after them.", "values": {"formation_energy_eV_per_atom": -0.148, "energy_above_hull_meV_per_atom": 0, "band_gap_eV": 1.66, "gap_is_direct": false, "least_direct_gap_eV": 1.73, "density_g_per_cm3": 6.47, "volume_Å3_per_atom": 20.07, "magnetic_order": "antiferromagnetic", "kind_of_order_is_decided_in_this_method": true, "net_moment_μB_per_formula_unit": 0.0, "formation_energy_with_spin_orbit_eV_per_atom": -0.146, "band_gap_with_spin_orbit_eV": 1.65, "dimensions_of_bonding": 3, "is_polar": true, "nearest_neighbours_Å": {"W–H": 1.78, "Fr–H": 2.96}, "neighbours": {"Fr1": "7 H at 2.99 to 3.17 Å", "Fr2": "10 H at 2.96 to 3.50 Å", "W": "7 H at 1.78 to 1.86 Å [WH₇ pentagonal bipyramid]", "H1": "1 W at 1.81 Å and 5 Fr (1 at 2.99 and 4 at 3.50 Å)", "H2": "1 W at 1.86 Å and 5 Fr (1 at 3.15, 2 at 3.34 and 2 at 3.42 Å)", "H3 and H4": "1 W at 1.78 to 1.80 Å and 3 Fr at 2.96 to 3.19 Å"}, "lowest_mixture_of_other_formulas": [{"formula": "FrH", "space_group": "Fm-3m", "share_of_atoms": 0.545, "formation_energy_eV_per_atom": -0.188, "structure_is_by_analogy": true}, {"formula": "H2", "share_of_atoms": 0.364}, {"formula": "W", "share_of_atoms": 0.091}], "energy_above_that_mixture_meV_per_atom": -45}, "structure": {"cell": {"a": 9.502, "b": 10.028, "c": 9.269}, "sites": [["Fr", "4a", 0, 0, 0], ["Fr", "8b", 0.25, 0.25, 0.2373], ["W", "4a", 0, 0, 0.4812], ["H", "4a", 0, 0, 0.677], ["H", "8c", 0, 0.1859, 0.4812], ["H", "8d", 0.1074, 0, 0.3239], ["H", "8d", 0.182, 0, 0.5367]], "relaxed_in": "r²SCAN", "before_relaxation": {"source": "a guess, made by putting other elements into another crystal's structure, with its cell estimated from like compounds, by learned potentials and a fit to DFT's volumes", "space_group": "Fmm2", "cell": {"a": 9.454, "b": 9.933, "c": 9.198}, "sites": [["Fr", "4a", 0, 0, 0], ["Fr", "8b", 0.25, 0.25, 0.2198], ["W", "4a", 0, 0, 0.4711], ["H", "4a", 0, 0, 0.6694], ["H", "8c", 0, 0.1867, 0.4703], ["H", "8d", 0.107, 0, 0.3114], ["H", "8d", 0.1836, 0, 0.5266]]}}, "notes_on_the_results": {"notes": ["The relaxed crystal is itself among the listed phases, one built by analogy with a form of Cs₃WH₇.", "Without a U, the gap in r²SCAN of a compound with moments on an open d shell can be several times too narrow."]}, "run_times": {"relaxation_and_ground_state": ["The learned potential PET-MAD, first guess at the structure, which DFT may not use (11 atoms): 14 s on 4 vCPUs (AMD EPYC).", "r²SCAN single point, 10 runs: from 12 s (11 atoms, 3×3×3 k-mesh, light settings) to 63 s (11 atoms, 192 k-points, spin-polarised) on 4 vCPUs (Intel Xeon), summing to 5.7 min.", "r²SCAN single point, 3 runs (spin-polarised): from 13 s (22 atoms, 16 k-points, light settings) to 42 s (22 atoms, 96 k-points) on 16 vCPUs (Intel Xeon), summing to 81 s.", "r²SCAN relaxation (11 atoms, 4×4×4 k-mesh, spin-polarised, 8 steps): 31 s on 16 vCPUs (AMD EPYC).", "r²SCAN single point with band energies, 3 runs (22 atoms, spin-polarised): from 28 s (16 k-points, bands at 8 k-points) to 63 s (96 k-points, bands at 8 k-points) on 16 vCPUs (Intel Xeon), summing to 2.5 min.", "r²SCAN+SOC single point with band energies (22 atoms, 16 k-points, bands at 8 k-points): 46 s on 16 vCPUs (AMD EPYC).", "Together these used 1.8 vCPU-hours."]}}